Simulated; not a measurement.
{"series": "The size of Ti on a site of Ga in crystals with a gap, at the charge 0", "what_changes": "the host", "about": "These values are gathered from the members' own records, and the series may have further members that aren't given here. A pair of members is compared in the methods that have both. The methods disagree on it if two put it in opposite orders, each by more than any stated margin, and it's otherwise too close to tell if one is within that margin. Signs are counted likewise. A percentage is null where the mean size is within the margin. Agreement between methods doesn't show that they're right.", "quantities": [{"quantity": "the relaxation volume, in Å³", "methods_and_checks": ["Plane-wave PAW DFT, from supercells' stresses, with each method on its own lattice. Against measurements, and as a share of their mean size, HSE06 missed the volumes of 12 dopants in Si, Ge, GaAs and diamond by 20% on average, the pressure shifts of 16 levels in Si, Ge, GaAs and InP by 19%, and the traceless dipoles of 6 defects in Si and diamond by 26%, with every clear sign right. Most of those levels' shifts are largely the band's own. No other host was checked, and so no oxide or nitride."], "members": [{"member": "In0.5Ga0.5As ordered in (001) planes", "HSE06": 5.0, "DD-r²SCAN": 5.2, "r²SCAN": 4.8}, {"member": "wurtzite GaN", "HSE06": 3.4, "DD-r²SCAN": 3.6, "HSEsol": 3.3}, {"member": "zinc-blende GaAs", "HSE06": 6.1, "DD-r²SCAN": 6.2, "r²SCAN": 5.9}, {"member": "zinc-blende GaP", "HSE06": 6.0, "DD-r²SCAN": 6.2, "r²SCAN": 5.9}, {"member": "zinc-blende GaSb", "HSE06": 8.0, "DD-r²SCAN": 8.1, "r²SCAN": 7.8}, {"member": "β-Ga2O3", "HSE06": 3.4, "DD-r²SCAN": 3.7, "r²SCAN": 3.6}], "agreement": {"margin": 0.7, "all methods": {"on_each_member's_sign": {"agree": 6, "disagree": 0}, "on_each_pair's_order": {"agree": 13, "disagree": 0, "too_close_to_tell": 2}}, "DD-r²SCAN against HSE06": {"on_each_member's_sign": {"agree": 6, "disagree": 0}, "on_each_pair's_order": {"agree": 13, "disagree": 0, "too_close_to_tell": 2}, "mean_difference": 0.183, "mean_absolute_difference_as_percent_of_the_mean_size": 3.4, "mean_absolute_difference_in_changes_between_members_as_percent_of_their_mean_size": 4.0}, "r²SCAN against HSE06": {"on_each_member's_sign": {"agree": 5, "disagree": 0}, "on_each_pair's_order": {"agree": 9, "disagree": 0, "too_close_to_tell": 1}, "mean_difference": -0.1, "mean_absolute_difference_as_percent_of_the_mean_size": 3.2, "mean_absolute_difference_in_changes_between_members_as_percent_of_their_mean_size": 8.7}}}]}